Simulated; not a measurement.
{"material": "C2/m As₂Te₃(201) on P6₃/mmc WS₂(0001)", "family": "junctions of semiconductors and insulators", "design": {"substrate": "WS2", "film": "As2Te3", "fit": 1}, "method": "One abrupt interface between two stoichiometric slabs in vacuum, at 0 K, with the film strained to the substrate. Indices are on the axes of each space group's standard setting. Each crystal was relaxed beforehand in r²SCAN+rVV10 in VASP. The learned potential PET-MAD ranked its faces and endings, and with D3 chose the arrangement, and but for magnetic metals and some other magnets set the film's thinning and inner displacements and each slab's far face, which DFT holds as they are. r²SCAN+rVV10 in our DFT code (PAW, 480 eV, dipole correction) relaxed up to 6 Å on each side of the interface, and the same atoms of each slab alone, for up to three pairs of endings. The values are those of the pair with the highest work of separation less the cost of its two cuts, which is the potential's less what the bare slabs gain in DFT. Band edges are those of the unstrained bulk crystals in HSE06, plus any spin–orbit shift from r²SCAN in VASP, lined up by the atoms' potentials in each slab's middle, and followed to the interface along any field there.", "check_against_measurements": {"summary": "The valence offsets were compared with published measurements on 103 pairs, whatever face was measured, and the conduction offsets on 40, many of them derived from measured gaps. They were 0.91 and 0.93 eV off (root mean square). Half of the valence offsets were within 0.38 eV, but 19 missed by over 1 eV, and the worst by 3.9 eV. Sorted afterwards, those with a face that is said to be made neutral by a partly filled plane, or with a warning of a field, did no better than predicting no change, and those with a gap of over 6 eV were about 1.2 eV off. The work and the dipole are unchecked. About a fifth of the library was added after this comparison: most of its magnets, ordered alloys and semimetals, every crystal of over 24 atoms, and those with Pr, Nd or a noble gas.", "properties": {"valence offset": {"bar": "missed, with a mean error in a change of 0.92 eV, against a bar of 0.35 and 1.76 for predicting no change", "least_change_taken_as_resolved": "0.95 eV"}, "conduction offset": {"bar": "missed, with a mean error in a change of 0.70 eV, against a bar of 0.35 and 1.42 for predicting no change", "least_change_taken_as_resolved": "0.95 eV"}}}, "known_limit": "Our DFT code often warns that a k-mesh, which is shifted off Γ, lacks the crystal's symmetry. For 107 bulk crystals with that warning, the HSE06 gaps were within 0.1 eV of VASP's. Its effect on the slabs is untested.", "warnings": ["Spin–orbit coupling may close or invert As₂Te₃'s gap, which these edges don't allow for, so they may be out by a few tenths of an eV.", "Nothing tests how far the two crystals would react in time, or whether this interface could be grown. Other faces, endings or oxygen contents can give very different values."], "substrate": {"formula": "WS2", "space_group": "P6_3/mmc", "lattice_lengths_A": [3.167, 3.167, 12.419], "face": "(0001)", "cells_in_the_ending": 1, "outer_planes_before_relaxing": "S, W at 1.6 Å", "on_the_relaxed_bare_face": "each element's outermost atom lies at a depth of 0.0 Å for S and 1.6 Å for W", "hse06_gap_eV": 1.5, "r2scan_rvv10_gap_without_spin_orbit_coupling_eV": 1.11, "spin_orbit_coupling_included": true, "bare_ionisation_energy_eV": 5.46, "bare_electron_affinity_eV": 3.95}, "film": {"formula": "As2Te3", "space_group": "C2/m", "lattice_lengths_A": [14.653, 4.022, 10.022], "face": "(201)", "cells_in_the_ending": 1, "outer_planes_before_relaxing": "Te, Te at 0.6 Å, AsTe at 1.3 Å, As at 1.9 Å", "on_the_relaxed_bare_face": "each element's outermost atom lies at a depth of 0.0 Å for Te and 1.4 Å for As", "note": "The lattice lengths are the unstrained crystal's, and the bare levels the strained film's.", "hse06_gap_eV": 0.67, "r2scan_rvv10_gap_without_spin_orbit_coupling_eV": 0.57, "spin_orbit_coupling_included": true, "bare_ionisation_energy_eV": 5.08, "bare_electron_affinity_eV": 4.42}, "fit": "2 cells of As₂Te₃(201) on 12 of WS₂(0001), with [010] along [5-4-10], in 104.3 Å² and 224 atoms; the film is strained by +4.4% and −3.6% in the plane and −1.3% along its normal", "values": {"valence_offset_eV": 0.31, "conduction_offset_eV": -0.53, "work_of_separation_J_per_m2": 0.23, "shortest_distance_across_A": 3.38, "interface_dipole_eV": -0.07, "alignment": "straddling (type I), with the lower conduction edge in As₂Te₃ and the higher valence edge in As₂Te₃"}, "standard_errors": {}, "definitions": {"valence_offset_eV": "The film's valence edge less the substrate's.", "conduction_offset_eV": "The film's conduction edge less the substrate's.", "work_of_separation_J_per_m2": "The energy to part the interface into two relaxed slabs, with the film still strained.", "shortest_distance_across_A": "The shortest distance between an atom of the substrate and one of the film.", "interface_dipole_eV": "How far joining raises the film's levels against the substrate's, from where a common vacuum level puts them."}, "search": ["the learned potential PET-MAD, with D3's dispersion, relaxed 32 placings, and has a work of separation of 0.28 J/m² for this one", "WS₂ ends, before relaxing and in one cell of its face, in S, W at 1.6 Å", "As₂Te₃ ends, before relaxing and in one cell of its face, in Te, Te at 0.6 Å, AsTe at 1.3 Å, As at 1.9 Å"], "other_endings": [], "bonding": "shortest distance across 3.38 Å (Te–S, the film's atom first); contacts within 1.17 times their covalent radii and 0.7 Å of both atoms' shortest: none", "structure": {"cell_A": [[-1.584, 8.229, 0.0], [-12.67, 0.0, 0.0], [0.0, 0.0, 60.48]], "symbols": "S W S S W S S W S S W S S W S S W S S W S S W S S W S S W S S W S S W S S W S S W S S W S S W S S W S S W S S W S S W S S W S S W S S W S S W S S W S S W S S W S S W S S W S S W S S W S S W S S W S S W S S W S S W S S W S S W S S W S S W S S W S S W S S W S S W S S W S S W S S W S S W S Te Te As Te As As Te As Te Te Te Te As Te As As Te As Te Te Te Te As Te As As Te As Te Te Te Te As Te As As Te As Te Te Te Te As Te As As Te As Te Te Te Te As Te As As Te As Te Te Te Te As Te As As Te As Te Te Te Te As Te As As Te As Te Te", "substrate_atoms": 144, "positions_from_the_learned_potential_A": [[-7.92, 0.91, 7.46], [-9.5, 1.83, 9.02], [-7.92, 0.91, 10.58], [-9.5, 1.83, 13.63], [-7.92, 0.91, 15.2], [-9.5, 1.83, 16.76], [-7.92, 0.91, 19.84], [-9.5, 1.83, 21.41], [-7.92, 0.91, 22.97], [-9.51, 1.84, 26.03], [-7.92, 0.92, 27.59], [-9.5, 1.83, 29.16], [-9.5, 3.66, 7.46], [-11.09, 4.57, 9.02], [-9.5, 3.66, 10.58], [-11.09, 4.57, 13.63], [-9.5, 3.66, 15.2], [-11.09, 4.57, 16.76], [-9.5, 3.66, 19.84], [-11.09, 4.57, 21.41], [-9.5, 3.66, 22.97], [-11.08, 4.58, 26.03], [-9.5, 3.66, 27.6], [-11.09, 4.57, 29.16], [-11.08, 6.4, 7.46], [-12.67, 7.31, 9.02], [-11.09, 6.4, 10.58], [-12.67, 7.31, 13.63], [-11.09, 6.4, 15.2], [-12.67, 7.31, 16.76], [-11.09, 6.4, 19.84], [-12.67, 7.31, 21.41], [-11.09, 6.4, 22.97], [-12.66, 7.32, 26.03], [-11.08, 6.4, 27.6], [-12.68, 7.32, 29.16], [-4.75, 0.91, 7.46], [-6.34, 1.83, 9.02], [-4.75, 0.91, 10.58], [-6.33, 1.83, 13.63], [-4.75, 0.91, 15.2], [-6.33, 1.83, 16.76], [-4.75, 0.91, 19.84], [-6.33, 1.83, 21.41], [-4.75, 0.91, 22.97], [-6.34, 1.83, 26.01], [-4.75, 0.92, 27.57], [-6.34, 1.84, 29.12], [-6.33, 3.66, 7.46], [-7.92, 4.57, 9.02], [-6.33, 3.66, 10.58], [-7.92, 4.57, 13.63], [-6.33, 3.66, 15.2], [-7.92, 4.57, 16.76], [-6.33, 3.66, 19.84], [-7.92, 4.57, 21.41], [-6.33, 3.66, 22.97], [-7.93, 4.58, 26.02], [-6.33, 3.66, 27.57], [-7.91, 4.58, 29.15], [-7.92, 6.4, 7.46], [-9.5, 7.31, 9.02], [-7.92, 6.4, 10.58], [-9.5, 7.31, 13.63], [-7.92, 6.4, 15.2], [-9.5, 7.31, 16.76], [-7.92, 6.4, 19.84], [-9.5, 7.31, 21.41], [-7.92, 6.4, 22.97], [-9.51, 7.31, 26.03], [-7.92, 6.4, 27.59], [-9.49, 7.32, 29.16], [-1.58, 0.91, 7.46], [-3.17, 1.83, 9.02], [-1.58, 0.91, 10.58], [-3.17, 1.83, 13.63], [-1.58, 0.91, 15.2], [-3.17, 1.83, 16.76], [-1.58, 0.91, 19.84], [-3.17, 1.83, 21.41], [-1.58, 0.91, 22.97], [-3.16, 1.83, 26.01], [-1.58, 0.92, 27.58], [-3.16, 1.83, 29.13], [-3.17, 3.66, 7.46], [-4.75, 4.57, 9.02], [-3.17, 3.66, 10.58], [-4.75, 4.57, 13.63], [-3.17, 3.66, 15.2], [-4.75, 4.57, 16.76], [-3.17, 3.66, 19.84], [-4.75, 4.57, 21.41], [-3.17, 3.66, 22.97], [-4.75, 4.57, 26.0], [-3.16, 3.66, 27.56], [-4.73, 4.57, 29.12], [-4.75, 6.4, 7.46], [-6.34, 7.31, 9.02], [-4.75, 6.4, 10.58], [-6.33, 7.31, 13.63], [-4.75, 6.4, 15.2], [-6.33, 7.31, 16.76], [-4.75, 6.4, 19.84], [-6.33, 7.31, 21.41], [-4.75, 6.4, 22.97], [-6.34, 7.32, 26.01], [-4.75, 6.4, 27.57], [-6.33, 7.33, 29.13], [-11.08, 0.91, 7.46], [-12.67, 1.83, 9.02], [-11.09, 0.91, 10.58], [-12.67, 1.83, 13.63], [-11.09, 0.91, 15.2], [-12.67, 1.83, 16.76], [-11.09, 0.91, 19.84], [-12.67, 1.83, 21.41], [-11.09, 0.91, 22.97], [-12.66, 1.83, 26.03], [-11.08, 0.92, 27.6], [-12.68, 1.83, 29.16], [-12.67, 3.66, 7.46], [-1.58, 4.57, 9.02], [-12.67, 3.66, 10.58], [-1.58, 4.57, 13.63], [-12.67, 3.66, 15.2], [-1.58, 4.57, 16.76], [-12.67, 3.66, 19.84], [-1.58, 4.57, 21.41], [-12.67, 3.66, 22.97], [-1.57, 4.58, 26.01], [-12.66, 3.66, 27.59], [-1.58, 4.58, 29.13], [-1.58, 6.4, 7.46], [-3.17, 7.31, 9.02], [-1.58, 6.4, 10.58], [-3.17, 7.31, 13.63], [-1.58, 6.4, 15.2], [-3.17, 7.31, 16.76], [-1.58, 6.4, 19.84], [-3.17, 7.31, 21.41], [-1.58, 6.4, 22.97], [-3.16, 7.32, 26.01], [-1.58, 6.4, 27.58], [-3.17, 7.31, 29.13], [-1.73, 4.38, 53.02], [-4.65, 1.72, 52.51], [-11.43, 0.67, 51.67], [-8.51, 3.16, 51.74], [-2.28, 2.16, 51.21], [-5.69, 3.66, 50.68], [-12.25, 2.63, 49.99], [-8.43, 1.04, 50.0], [-3.34, 4.09, 49.37], [-6.14, 1.46, 48.8], [-9.53, 2.97, 47.51], [-12.41, 0.39, 46.86], [-7.25, 3.39, 46.27], [-3.51, 1.9, 46.1], [-10.01, 0.8, 45.6], [-0.77, 2.31, 45.06], [-7.27, 1.21, 44.54], [-4.3, 3.83, 44.35], [-11.03, 2.72, 43.8], [-2.01, 4.26, 43.15], [-4.73, 1.66, 41.9], [-8.4, 3.19, 41.26], [-2.45, 2.07, 40.67], [-11.38, 0.58, 40.5], [-6.0, 3.6, 39.99], [-8.64, 0.99, 39.45], [-3.26, 4.0, 38.93], [-12.17, 2.51, 38.75], [-6.23, 1.4, 38.19], [-9.88, 2.94, 37.54], [-12.44, 0.35, 36.22], [-3.37, 1.82, 35.77], [-10.2, 0.76, 34.92], [-7.22, 3.28, 35.09], [-1.08, 2.24, 34.37], [-4.48, 3.76, 33.95], [-10.96, 2.75, 33.18], [-7.2, 1.13, 33.39], [-2.16, 4.17, 32.58], [-4.95, 1.52, 32.16], [-0.94, 0.27, 53.02], [-5.44, 5.84, 52.51], [-12.22, 4.79, 51.67], [-9.3, 7.28, 51.74], [-3.07, 6.27, 51.21], [-6.48, 7.78, 50.68], [-13.04, 6.74, 49.99], [-9.22, 5.15, 50.0], [-4.13, 8.2, 49.37], [-6.93, 5.57, 48.8], [-10.32, 7.09, 47.51], [-13.2, 4.51, 46.86], [-8.05, 7.5, 46.27], [-4.31, 6.01, 46.1], [-10.8, 4.91, 45.6], [-1.56, 6.42, 45.06], [-8.06, 5.32, 44.54], [-5.1, 7.94, 44.35], [-11.83, 6.83, 43.8], [-1.22, 0.14, 43.15], [-5.52, 5.77, 41.9], [-9.19, 7.3, 41.26], [-3.24, 6.18, 40.67], [-12.17, 4.69, 40.5], [-6.79, 7.71, 39.99], [-9.43, 5.1, 39.45], [-4.05, 8.12, 38.93], [-12.96, 6.62, 38.75], [-7.02, 5.51, 38.19], [-10.67, 7.06, 37.54], [-13.24, 4.48, 36.23], [-4.16, 5.94, 35.77], [-11.0, 4.88, 34.93], [-8.0, 7.42, 35.09], [-1.87, 6.36, 34.37], [-5.27, 7.88, 33.93], [-11.74, 6.85, 33.19], [-8.01, 5.25, 33.41], [-1.34, 0.09, 32.57], [-5.78, 5.64, 32.16]], "relaxed_positions_A": [[-7.92, 0.91, 7.46], [-9.5, 1.83, 9.02], [-7.92, 0.91, 10.58], [-9.5, 1.83, 13.63], [-7.92, 0.91, 15.2], [-9.5, 1.83, 16.76], [-7.92, 0.91, 19.84], [-9.5, 1.83, 21.41], [-7.92, 0.91, 22.97], [-9.51, 1.84, 26.04], [-7.93, 0.92, 27.59], [-9.5, 1.83, 29.17], [-9.5, 3.66, 7.46], [-11.09, 4.57, 9.02], [-9.5, 3.66, 10.58], [-11.09, 4.57, 13.63], [-9.5, 3.66, 15.2], [-11.09, 4.57, 16.76], [-9.5, 3.66, 19.84], [-11.09, 4.57, 21.41], [-9.5, 3.66, 22.97], [-11.08, 4.58, 26.05], [-9.5, 3.66, 27.61], [-11.09, 4.57, 29.18], [-11.08, 6.4, 7.46], [-12.67, 7.31, 9.02], [-11.09, 6.4, 10.58], [-12.67, 7.31, 13.63], [-11.09, 6.4, 15.2], [-12.67, 7.31, 16.76], [-11.09, 6.4, 19.84], [-12.67, 7.31, 21.41], [-11.09, 6.4, 22.97], [-12.66, 7.32, 26.04], [-11.09, 6.4, 27.61], [-12.68, 7.32, 29.17], [-4.75, 0.91, 7.46], [-6.34, 1.83, 9.02], [-4.75, 0.91, 10.58], [-6.33, 1.83, 13.63], [-4.75, 0.91, 15.2], [-6.33, 1.83, 16.76], [-4.75, 0.91, 19.84], [-6.33, 1.83, 21.41], [-4.75, 0.91, 22.97], [-6.35, 1.84, 26.02], [-4.76, 0.93, 27.58], [-6.35, 1.84, 29.13], [-6.33, 3.66, 7.46], [-7.92, 4.57, 9.02], [-6.33, 3.66, 10.58], [-7.92, 4.57, 13.63], [-6.33, 3.66, 15.2], [-7.92, 4.57, 16.76], [-6.33, 3.66, 19.84], [-7.92, 4.57, 21.41], [-6.33, 3.66, 22.97], [-7.93, 4.58, 26.03], [-6.34, 3.67, 27.58], [-7.92, 4.58, 29.16], [-7.92, 6.4, 7.46], [-9.5, 7.31, 9.02], [-7.92, 6.4, 10.58], [-9.5, 7.31, 13.63], [-7.92, 6.4, 15.2], [-9.5, 7.31, 16.76], [-7.92, 6.4, 19.84], [-9.5, 7.31, 21.41], [-7.92, 6.4, 22.97], [-9.51, 7.32, 26.04], [-7.92, 6.41, 27.6], [-9.5, 7.32, 29.17], [-1.58, 0.91, 7.46], [-3.17, 1.83, 9.02], [-1.58, 0.91, 10.58], [-3.17, 1.83, 13.63], [-1.58, 0.91, 15.2], [-3.17, 1.83, 16.76], [-1.58, 0.91, 19.84], [-3.17, 1.83, 21.41], [-1.58, 0.91, 22.97], [-3.16, 1.83, 26.02], [-1.58, 0.92, 27.59], [-3.17, 1.84, 29.15], [-3.17, 3.66, 7.46], [-4.75, 4.57, 9.02], [-3.17, 3.66, 10.58], [-4.75, 4.57, 13.63], [-3.17, 3.66, 15.2], [-4.75, 4.57, 16.76], [-3.17, 3.66, 19.84], [-4.75, 4.57, 21.41], [-3.17, 3.66, 22.97], [-4.75, 4.58, 26.02], [-3.16, 3.66, 27.57], [-4.74, 4.57, 29.13], [-4.75, 6.4, 7.46], [-6.34, 7.31, 9.02], [-4.75, 6.4, 10.58], [-6.33, 7.31, 13.63], [-4.75, 6.4, 15.2], [-6.33, 7.31, 16.76], [-4.75, 6.4, 19.84], [-6.33, 7.31, 21.41], [-4.75, 6.4, 22.97], [-6.34, 7.32, 26.02], [-4.75, 6.41, 27.58], [-6.33, 7.33, 29.14], [-11.08, 0.91, 7.46], [-12.67, 1.83, 9.02], [-11.09, 0.91, 10.58], [-12.67, 1.83, 13.63], [-11.09, 0.91, 15.2], [-12.67, 1.83, 16.76], [-11.09, 0.91, 19.84], [-12.67, 1.83, 21.41], [-11.09, 0.91, 22.97], [-12.66, 1.83, 26.04], [-11.09, 0.92, 27.61], [-12.68, 1.83, 29.17], [-12.67, 3.66, 7.46], [-1.58, 4.57, 9.02], [-12.67, 3.66, 10.58], [-1.58, 4.57, 13.63], [-12.67, 3.66, 15.2], [-1.58, 4.57, 16.76], [-12.67, 3.66, 19.84], [-1.58, 4.57, 21.41], [-12.67, 3.66, 22.97], [-1.57, 4.58, 26.02], [-12.67, 3.66, 27.6], [-1.59, 4.58, 29.14], [-1.58, 6.4, 7.46], [-3.17, 7.31, 9.02], [-1.58, 6.4, 10.58], [-3.17, 7.31, 13.63], [-1.58, 6.4, 15.2], [-3.17, 7.31, 16.76], [-1.58, 6.4, 19.84], [-3.17, 7.31, 21.41], [-1.58, 6.4, 22.97], [-3.16, 7.32, 26.02], [-1.58, 6.41, 27.59], [-3.17, 7.31, 29.15], [-1.73, 4.37, 53.15], [-4.65, 1.71, 52.63], [-11.43, 0.66, 51.79], [-8.5, 3.15, 51.87], [-2.27, 2.14, 51.34], [-5.69, 3.65, 50.8], [-12.24, 2.62, 50.12], [-8.43, 1.02, 50.13], [-3.33, 4.07, 49.5], [-6.13, 1.44, 48.92], [-9.53, 2.96, 47.63], [-12.4, 0.38, 46.99], [-7.25, 3.37, 46.4], [-3.51, 1.88, 46.23], [-10.01, 0.79, 45.73], [-0.77, 2.29, 45.18], [-7.26, 1.19, 44.66], [-4.3, 3.81, 44.48], [-11.03, 2.71, 43.92], [-2.01, 4.25, 43.28], [-4.73, 1.64, 42.02], [-8.39, 3.18, 41.38], [-2.45, 2.05, 40.79], [-11.38, 0.57, 40.62], [-6.0, 3.58, 40.12], [-8.63, 0.98, 39.57], [-3.25, 3.99, 39.05], [-12.17, 2.49, 38.87], [-6.23, 1.39, 38.31], [-9.88, 2.93, 37.67], [-12.48, 0.33, 36.31], [-3.41, 1.81, 35.78], [-10.19, 0.76, 35.09], [-7.09, 3.28, 35.24], [-1.04, 2.24, 34.44], [-4.47, 3.76, 33.97], [-10.98, 2.74, 33.34], [-7.18, 1.12, 33.54], [-2.11, 4.17, 32.64], [-4.99, 1.48, 32.21], [-0.94, 0.26, 53.15], [-5.44, 5.82, 52.63], [-12.22, 4.77, 51.79], [-9.29, 7.26, 51.87], [-3.06, 6.26, 51.34], [-6.48, 7.76, 50.8], [-13.03, 6.73, 50.12], [-9.22, 5.14, 50.13], [-4.12, 8.19, 49.5], [-6.92, 5.56, 48.92], [-10.32, 7.08, 47.63], [-13.2, 4.49, 46.99], [-8.04, 7.49, 46.4], [-4.3, 6.0, 46.23], [-10.8, 4.9, 45.73], [-1.56, 6.41, 45.18], [-8.06, 5.31, 44.66], [-5.09, 7.93, 44.48], [-11.82, 6.82, 43.92], [-1.22, 0.13, 43.28], [-5.52, 5.76, 42.02], [-9.18, 7.29, 41.38], [-3.24, 6.17, 40.79], [-12.17, 4.68, 40.62], [-6.79, 7.7, 40.12], [-9.42, 5.09, 39.57], [-4.04, 8.1, 39.05], [-12.96, 6.61, 38.87], [-7.02, 5.5, 38.31], [-10.67, 7.04, 37.67], [-13.27, 4.46, 36.31], [-4.19, 5.9, 35.79], [-10.98, 4.88, 35.09], [-7.88, 7.42, 35.24], [-1.84, 6.36, 34.45], [-5.26, 7.88, 33.95], [-11.77, 6.86, 33.34], [-8.0, 5.24, 33.57], [-1.31, 0.09, 32.63], [-5.85, 5.61, 32.2]], "largest_force_eV_per_A": 0.036}, "run_times": ["structure search with the learned potential PET-MAD and D3 (224 atoms): 298 s on 16 vCPUs (Intel Xeon).", "r²SCAN+rVV10 potentials and edges of a bulk crystal in our DFT code, 2 runs (6 to 10 atoms): 6 to 7 s each on 16 vCPUs (AMD EPYC).", "HSE06 band edges of a bulk crystal in our DFT code, 2 runs (6 to 10 atoms): 10 to 19 s each on 16 vCPUs (AMD EPYC).", "r²SCAN+rVV10 relaxation of a slab in our DFT code, 3 runs (80 to 224 atoms): 38 to 1,279 s each on 16 vCPUs (Intel Xeon).", "r²SCAN+rVV10 single point of a slab in our DFT code, 3 runs (80 to 224 atoms): 86 to 633 s each on 16 vCPUs (Intel Xeon)."]}